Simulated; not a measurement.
{"formula": "Y4RhIn12", "space_group": "Im-3m", "property": "plasma frequency and Fermi velocity", "method": {"name": "r²SCAN", "program": "The DFT code and BoltzTraP2 26.3.1", "known_error": "In our tests on 28 metals, its plasma frequencies missed the measured ones by 13% in the median and were mostly too high, most of all in the magnets Fe and FeSn, at 1.7 and 2.6 times the measured."}, "notes": ["BoltzTraP2 interpolated the bands from 364 irreducible k-points. The sums over the Fermi surface are at 300 K, without spin–orbit coupling. The plasma frequency is Drude's, unscreened. All electrons are taken to have one mean free path λ, which isn't calculated. Correlations that make electrons heavier are left out."], "values": {"plasma_frequency_eV": 3.54, "rms_fermi_velocity_1e5_m_per_s": 6.54, "resistivity_times_mean_free_path_1e-16_ohm_m2": 27.2}, "structure": {"cell": {"a": 9.333}, "sites": [["Y", "8c", 0.25, 0.25, 0.25], ["Rh", "2a", 0, 0, 0], ["In", "12d", 0.25, 0, 0.5], ["In", "12e", 0.2815, 0, 0]], "relaxed_in": "r²SCAN", "starting_structure": "a guess, made by putting other elements into a known structure and scaling its cell"}, "ground_state": {"method": "r²SCAN", "program": "dft", "energy_above_hull_meV_per_atom": 27, "magnetic_order": "none"}, "notes_on_the_results": {"notes": ["On their own k-mesh, these sums have 0.27 states per eV and atom at the Fermi level."]}, "run_times": {"this_property": ["r²SCAN single point with band energies (17 atoms, 5×5×5 k-mesh, bands at 16 k-points): 11 s on 4 vCPUs (AMD EPYC).", "r²SCAN single point with band energies, 8 runs (17 atoms, 5×5×5 k-mesh): from 7 s (bands at 29 k-points) to 71 s (bands at 145 k-points) on 16 vCPUs, summing to 4.5 min.", "BoltzTraP2, band interpolation and Boltzmann transport, 5 runs (17 atoms): from 3 s (5 bands, 16 irreducible k-points) to 9 s (6 bands, 364 irreducible k-points) on 4 vCPUs (AMD EPYC), summing to 30 s.", "Together these used 74 vCPU-minutes."]}}